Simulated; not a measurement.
{"material": "Pm-3m CsCl(110) on R-3 MgTiO₃(10-14)", "family": "junctions of semiconductors and insulators", "design": {"substrate": "MgTiO3", "film": "CsCl", "fit": 1}, "method": "One abrupt interface between two stoichiometric slabs in vacuum, at 0 K, with the film strained to the substrate. Indices are on the axes of each space group's standard setting. Each crystal was relaxed beforehand in r²SCAN+rVV10 in VASP. The learned potential PET-MAD ranked its faces and endings, and with D3 chose the arrangement, and but for magnetic metals and some other magnets set the film's thinning and inner displacements and each slab's far face, which DFT holds as they are. r²SCAN+rVV10 in our DFT code (PAW, 480 eV, dipole correction) relaxed up to 6 Å on each side of the interface, and the same atoms of each slab alone, for up to three pairs of endings. The values are those of the pair with the highest work of separation less the cost of its two cuts, which is the potential's less what the bare slabs gain in DFT. Band edges are those of the unstrained bulk crystals in HSE06, plus any spin–orbit shift from r²SCAN in VASP, lined up by the atoms' potentials in each slab's middle, and followed to the interface along any field there.", "check_against_measurements": {"summary": "The valence offsets were compared with published measurements on 103 pairs, whatever face was measured, and the conduction offsets on 40, many of them derived from measured gaps. They were 0.91 and 0.93 eV off (root mean square). Half of the valence offsets were within 0.38 eV, but 19 missed by over 1 eV, and the worst by 3.9 eV. Sorted afterwards, those with a face that is said to be made neutral by a partly filled plane, or with a warning of a field, did no better than predicting no change, and those with a gap of over 6 eV were about 1.2 eV off. The work and the dipole are unchecked. About a fifth of the library was added after this comparison: most of its magnets, ordered alloys and semimetals, every crystal of over 24 atoms, and those with Pr, Nd or a noble gas.", "properties": {"valence offset": {"bar": "missed, with a mean error in a change of 0.92 eV, against a bar of 0.35 and 1.76 for predicting no change", "least_change_taken_as_resolved": "0.95 eV"}, "conduction offset": {"bar": "missed, with a mean error in a change of 0.70 eV, against a bar of 0.35 and 1.42 for predicting no change", "least_change_taken_as_resolved": "0.95 eV"}}}, "known_limit": "Our DFT code often warns that a k-mesh, which is shifted off Γ, lacks the crystal's symmetry. For 107 bulk crystals with that warning, the HSE06 gaps were within 0.1 eV of VASP's. Its effect on the slabs is untested.", "warnings": ["Nothing tests how far the two crystals would react in time, or whether this interface could be grown. Other faces, endings or oxygen contents can give very different values."], "caution": "Some of these results are doubtful; see the notes after them.", "substrate": {"formula": "MgTiO3", "space_group": "R-3", "lattice_lengths_A": [5.045, 5.045, 13.805], "face": "(10-14)", "cells_in_the_ending": 1, "outer_planes_before_relaxing": "O, O₂ at 0.7 Å, MgTi at 1.1 Å, MgTi at 1.5 Å (the cut goes through a plane of O₂, and leaves it partly filled, with O)", "on_the_relaxed_bare_face": "each element's outermost atom lies at a depth of 0.0 Å for O, 1.0 Å for Ti and 1.1 Å for Mg", "hse06_gap_eV": 5.27, "r2scan_rvv10_gap_without_spin_orbit_coupling_eV": 4.02, "spin_orbit_coupling_included": false, "bare_ionisation_energy_eV": 8.41, "bare_electron_affinity_eV": 3.14}, "film": {"formula": "CsCl", "space_group": "Pm-3m", "lattice_lengths_A": [4.092, 4.092, 4.092], "face": "(110)", "cells_in_the_ending": 1, "outer_planes_before_relaxing": "CsCl, CsCl at 2.9 Å", "on_the_relaxed_bare_face": "each element's outermost atom lies at a depth of 0.0 Å for Cs and 0.0 Å for Cl", "note": "The lattice lengths are the unstrained crystal's, and the bare levels the strained film's.", "hse06_gap_eV": 6.59, "r2scan_rvv10_gap_without_spin_orbit_coupling_eV": 5.82, "spin_orbit_coupling_included": true, "bare_ionisation_energy_eV": 6.54, "bare_electron_affinity_eV": -0.05}, "fit": "3 cells of CsCl(110) on 2 of MgTiO₃(10-14), with [1-11] along [20-2-1], in 74.9 Å² and 182 atoms; the film is strained by +4.7% and +0.7% in the plane and −1.8% along its normal", "values": {"valence_offset_eV": 0.17, "conduction_offset_eV": 1.49, "work_of_separation_J_per_m2": 0.49, "shortest_distance_across_A": 2.53, "interface_dipole_eV": -1.7, "alignment": "staggered (type II), with the lower conduction edge in MgTiO₃ and the higher valence edge in CsCl"}, "standard_errors": {}, "definitions": {"valence_offset_eV": "The film's valence edge less the substrate's.", "conduction_offset_eV": "The film's conduction edge less the substrate's.", "work_of_separation_J_per_m2": "The energy to part the interface into two relaxed slabs, with the film still strained.", "shortest_distance_across_A": "The shortest distance between an atom of the substrate and one of the film.", "interface_dipole_eV": "How far joining raises the film's levels against the substrate's, from where a common vacuum level puts them."}, "search": ["the learned potential PET-MAD, with D3's dispersion, relaxed 32 placings, and has a work of separation of 0.52 J/m² for this one", "MgTiO₃ ends, before relaxing and in one cell of its face, in O, O₂ at 0.7 Å, MgTi at 1.1 Å, MgTi at 1.5 Å (the cut goes through a plane of O₂, and leaves it partly filled, with O)", "CsCl ends, before relaxing and in one cell of its face, in CsCl, CsCl at 2.9 Å"], "other_endings": [], "bonding": "shortest distance across 2.53 Å (Cl–Mg, the film's atom first); contacts within 1.17 times their covalent radii and 0.7 Å of both atoms' shortest: Cl–Mg 2.7 per nm² at 2.53–2.65 Å, Cs–O 6.7 per nm² at 2.90–3.10 Å, Cs–Mg 1.3 per nm² at 3.44 Å", "structure": {"cell_A": [[0.0, 7.423, 0.0], [-10.089, 0.0, 0.0], [0.0, 0.0, 51.2]], "symbols": "O O O Mg Ti Ti Mg O O O O O O Mg Ti Ti Mg O O O O O O Mg Ti Ti Mg O O O O O O Mg Ti Ti Mg O O O O O O Mg Ti Ti Mg O O O O O O Mg Ti Ti Mg O O O O O O Mg Ti Ti Mg O O O O O O Mg Ti Ti Mg O O O O O O Mg Ti Ti Mg O O O O O O Mg Ti Ti Mg O O O O O O Mg Ti Ti Mg O O O O O O Mg Ti Ti Mg O O O O O O Mg Ti Ti Mg O O O O O O Mg Ti Ti Mg O O O Cs Cl Cs Cl Cs Cl Cs Cl Cs Cl Cs Cl Cs Cl Cs Cl Cs Cl Cs Cl Cs Cl Cs Cl Cs Cl Cs Cl Cs Cl Cs Cl Cs Cl Cs Cl Cs Cl Cs Cl Cs Cl", "substrate_atoms": 140, "positions_from_the_learned_potential_A": [[-3.53, 0.13, 6.6], [-4.42, 4.9, 7.27], [-0.81, 1.17, 7.25], [-4.96, 2.91, 7.72], [-9.93, 6.67, 7.58], [-2.44, 0.72, 7.9], [-2.63, 4.56, 8.16], [-1.66, 6.3, 8.21], [-3.11, 2.53, 8.27], [-4.04, 7.2, 9.1], [-0.99, 3.64, 9.24], [-1.81, 0.96, 9.97], [-3.36, 4.57, 10.04], [-2.5, 6.42, 10.29], [-2.5, 2.63, 10.28], [-5.04, 4.19, 10.74], [-10.08, 0.45, 10.73], [-4.19, 2.29, 11.0], [-0.7, 5.88, 11.06], [-1.53, 3.23, 11.77], [-3.51, 7.03, 11.95], [-4.35, 4.38, 12.69], [-0.84, 0.55, 12.7], [-5.04, 2.38, 13.0], [-0.0, 6.08, 13.01], [-2.52, 0.18, 13.43], [-2.52, 3.89, 13.44], [-1.68, 5.71, 13.75], [-3.22, 1.89, 13.76], [-4.06, 6.66, 14.49], [-0.98, 3.03, 14.66], [-1.83, 0.38, 15.4], [-3.36, 3.98, 15.41], [-2.52, 5.8, 15.71], [-2.52, 2.09, 15.72], [-5.04, 3.61, 16.14], [-0.0, 7.31, 16.15], [-4.2, 1.72, 16.45], [-0.7, 5.31, 16.47], [-1.54, 2.67, 17.2], [-3.51, 6.46, 17.37], [-4.35, 3.81, 18.11], [-0.84, 7.4, 18.12], [-5.04, 1.81, 18.42], [-0.0, 5.51, 18.43], [-2.52, 7.04, 18.85], [-2.52, 3.32, 18.86], [-1.68, 5.15, 19.16], [-3.22, 1.32, 19.17], [-4.06, 6.08, 19.89], [-0.99, 2.46, 20.1], [-1.82, 7.24, 20.81], [-3.37, 3.4, 20.85], [-2.51, 5.23, 21.1], [-2.52, 1.51, 21.14], [-5.05, 3.06, 21.56], [-0.01, 6.75, 21.59], [-4.21, 1.11, 21.79], [-0.69, 4.76, 21.86], [-1.57, 2.08, 22.65], [-3.56, 5.88, 22.69], [-4.4, 3.15, 23.6], [-0.88, 6.84, 23.59], [-4.97, 1.13, 23.65], [-0.07, 5.01, 23.89], [-2.7, 6.43, 24.17], [-2.56, 2.72, 24.34], [-1.7, 4.6, 24.6], [-3.27, 0.71, 24.58], [-4.02, 5.55, 25.23], [-8.58, 0.13, 6.6], [-9.47, 4.9, 7.27], [-5.86, 1.17, 7.25], [-10.0, 2.91, 7.72], [-4.89, 6.67, 7.58], [-7.49, 0.72, 7.9], [-7.67, 4.56, 8.16], [-6.7, 6.3, 8.21], [-8.16, 2.53, 8.27], [-9.09, 7.2, 9.1], [-6.03, 3.64, 9.24], [-6.85, 0.96, 9.97], [-8.41, 4.57, 10.04], [-7.55, 6.42, 10.29], [-7.55, 2.63, 10.28], [-10.09, 4.19, 10.74], [-5.03, 0.45, 10.73], [-9.24, 2.29, 11.0], [-5.74, 5.88, 11.06], [-6.57, 3.23, 11.77], [-8.55, 7.03, 11.95], [-9.39, 4.38, 12.69], [-5.89, 0.55, 12.7], [-10.09, 2.38, 13.0], [-5.04, 6.08, 13.01], [-7.57, 0.18, 13.43], [-7.57, 3.89, 13.44], [-6.73, 5.71, 13.75], [-8.26, 1.89, 13.76], [-9.11, 6.66, 14.49], [-6.03, 3.03, 14.66], [-6.87, 0.38, 15.4], [-8.41, 3.98, 15.41], [-7.57, 5.8, 15.71], [-7.57, 2.09, 15.72], [-10.09, 3.61, 16.14], [-5.04, 7.31, 16.15], [-9.25, 1.72, 16.45], [-5.74, 5.31, 16.47], [-6.58, 2.67, 17.2], [-8.55, 6.46, 17.37], [-9.39, 3.81, 18.11], [-5.89, 7.4, 18.12], [-10.09, 1.81, 18.42], [-5.04, 5.51, 18.43], [-7.57, 7.04, 18.85], [-7.57, 3.32, 18.86], [-6.73, 5.15, 19.16], [-8.26, 1.32, 19.17], [-9.11, 6.1, 19.91], [-6.04, 2.48, 20.08], [-6.88, 7.23, 20.81], [-8.41, 3.4, 20.87], [-7.6, 5.25, 21.15], [-7.58, 1.5, 21.11], [-0.03, 3.06, 21.59], [-5.07, 6.67, 21.54], [-9.24, 1.16, 21.88], [-5.79, 4.71, 21.93], [-6.54, 2.02, 22.59], [-8.54, 5.96, 22.82], [-9.5, 3.23, 23.55], [-5.95, 6.78, 23.72], [-10.07, 1.2, 23.87], [-5.15, 4.9, 23.98], [-7.73, 6.52, 24.39], [-7.67, 2.78, 23.97], [-6.73, 4.38, 24.69], [-8.17, 0.85, 24.58], [-9.13, 5.53, 25.27], [-7.37, 2.69, 44.6], [-0.65, 1.44, 44.58], [-9.05, 0.22, 41.77], [-9.06, 3.92, 41.79], [-0.65, 5.16, 38.91], [-0.65, 1.45, 38.91], [-9.06, 0.21, 36.07], [-2.33, 6.4, 36.07], [-0.65, 5.16, 33.23], [-0.65, 1.45, 33.23], [-8.96, 0.2, 30.31], [-2.28, 6.49, 30.38], [-0.89, 5.09, 27.49], [-0.86, 1.84, 26.16], [-0.65, 5.16, 44.6], [-4.01, 3.92, 44.58], [-2.32, 2.69, 41.77], [-2.33, 6.4, 41.79], [-4.01, 0.21, 38.91], [-4.01, 3.92, 38.91], [-2.33, 2.69, 36.07], [-5.7, 1.45, 36.07], [-4.01, 0.21, 33.23], [-4.01, 3.92, 33.23], [-2.37, 2.63, 30.47], [-5.74, 1.44, 30.47], [-4.06, 0.15, 27.47], [-4.01, 3.59, 27.78], [-4.01, 0.21, 44.6], [-7.38, 6.39, 44.58], [-5.68, 5.17, 41.77], [-5.69, 1.45, 41.79], [-7.38, 2.69, 38.91], [-7.38, 6.4, 38.91], [-5.7, 5.16, 36.07], [-9.06, 3.92, 36.07], [-7.38, 2.69, 33.23], [-7.38, 6.4, 33.23], [-5.66, 5.19, 30.33], [-9.11, 3.87, 30.29], [-7.34, 3.03, 27.39], [-7.27, 6.69, 27.46]], "relaxed_positions_A": [[-3.53, 0.13, 6.6], [-4.42, 4.9, 7.27], [-0.81, 1.17, 7.25], [-4.96, 2.91, 7.72], [-9.93, 6.67, 7.58], [-2.44, 0.72, 7.9], [-2.63, 4.56, 8.16], [-1.66, 6.3, 8.21], [-3.11, 2.53, 8.27], [-4.04, 7.2, 9.1], [-0.99, 3.64, 9.24], [-1.81, 0.96, 9.97], [-3.36, 4.57, 10.04], [-2.5, 6.42, 10.29], [-2.5, 2.63, 10.28], [-5.04, 4.19, 10.74], [-10.08, 0.45, 10.73], [-4.19, 2.29, 11.0], [-0.7, 5.88, 11.06], [-1.53, 3.23, 11.77], [-3.51, 7.03, 11.95], [-4.35, 4.38, 12.69], [-0.84, 0.55, 12.7], [-5.04, 2.38, 13.0], [0.0, 6.08, 13.01], [-2.52, 0.18, 13.43], [-2.52, 3.89, 13.44], [-1.68, 5.71, 13.75], [-3.22, 1.89, 13.76], [-4.06, 6.66, 14.49], [-0.98, 3.03, 14.66], [-1.83, 0.38, 15.4], [-3.36, 3.98, 15.41], [-2.52, 5.8, 15.71], [-2.52, 2.09, 15.72], [-5.04, 3.61, 16.14], [0.0, 7.31, 16.15], [-4.2, 1.72, 16.45], [-0.7, 5.31, 16.47], [-1.54, 2.67, 17.2], [-3.51, 6.46, 17.37], [-4.35, 3.81, 18.11], [-0.84, 7.4, 18.12], [-5.04, 1.81, 18.42], [0.0, 5.51, 18.43], [-2.52, 7.04, 18.85], [-2.52, 3.32, 18.86], [-1.68, 5.15, 19.16], [-3.22, 1.32, 19.17], [-4.06, 6.08, 19.89], [-0.99, 2.46, 20.11], [-1.82, 7.24, 20.81], [-3.38, 3.41, 20.85], [-2.51, 5.23, 21.11], [-2.52, 1.51, 21.15], [-5.05, 3.06, 21.58], [-0.01, 6.76, 21.59], [-4.22, 1.11, 21.8], [-0.69, 4.77, 21.87], [-1.57, 2.08, 22.66], [-3.55, 5.89, 22.7], [-4.4, 3.16, 23.61], [-0.88, 6.84, 23.59], [-4.97, 1.13, 23.66], [-0.07, 5.01, 23.9], [-2.69, 6.43, 24.18], [-2.57, 2.73, 24.35], [-1.7, 4.6, 24.6], [-3.27, 0.71, 24.58], [-4.02, 5.56, 25.24], [-8.58, 0.13, 6.6], [-9.47, 4.9, 7.27], [-5.86, 1.17, 7.25], [-10.0, 2.91, 7.72], [-4.89, 6.67, 7.58], [-7.49, 0.72, 7.9], [-7.67, 4.56, 8.16], [-6.7, 6.3, 8.21], [-8.16, 2.53, 8.27], [-9.09, 7.2, 9.1], [-6.03, 3.64, 9.24], [-6.85, 0.96, 9.97], [-8.41, 4.57, 10.04], [-7.55, 6.42, 10.29], [-7.55, 2.63, 10.28], [-10.09, 4.19, 10.74], [-5.03, 0.45, 10.73], [-9.24, 2.29, 11.0], [-5.74, 5.88, 11.06], [-6.57, 3.23, 11.77], [-8.55, 7.03, 11.95], [-9.39, 4.38, 12.69], [-5.89, 0.55, 12.7], [-10.09, 2.38, 13.0], [-5.04, 6.08, 13.01], [-7.57, 0.18, 13.43], [-7.57, 3.89, 13.44], [-6.73, 5.71, 13.75], [-8.26, 1.89, 13.76], [-9.11, 6.66, 14.49], [-6.03, 3.03, 14.66], [-6.87, 0.38, 15.4], [-8.41, 3.98, 15.41], [-7.57, 5.8, 15.71], [-7.57, 2.09, 15.72], [-10.09, 3.61, 16.14], [-5.04, 7.31, 16.15], [-9.25, 1.72, 16.45], [-5.74, 5.31, 16.47], [-6.58, 2.67, 17.2], [-8.55, 6.46, 17.37], [-9.39, 3.81, 18.11], [-5.89, 7.4, 18.12], [-10.09, 1.81, 18.42], [-5.04, 5.51, 18.43], [-7.57, 7.04, 18.85], [-7.57, 3.32, 18.86], [-6.73, 5.15, 19.16], [-8.26, 1.32, 19.17], [-9.11, 6.1, 19.91], [-6.03, 2.48, 20.09], [-6.88, 7.23, 20.81], [-8.42, 3.41, 20.87], [-7.6, 5.25, 21.16], [-7.58, 1.5, 21.11], [-0.02, 3.06, 21.6], [-5.07, 6.67, 21.54], [-9.24, 1.16, 21.88], [-5.79, 4.72, 21.94], [-6.55, 2.03, 22.59], [-8.54, 5.96, 22.83], [-9.49, 3.23, 23.55], [-5.94, 6.78, 23.7], [-10.06, 1.2, 23.88], [-5.15, 4.92, 23.99], [-7.72, 6.51, 24.4], [-7.66, 2.79, 23.99], [-6.74, 4.4, 24.69], [-8.16, 0.85, 24.58], [-9.13, 5.53, 25.28], [-7.36, 2.69, 44.55], [-0.64, 1.44, 44.53], [-9.04, 0.22, 41.72], [-9.05, 3.92, 41.74], [-0.64, 5.16, 38.86], [-0.64, 1.45, 38.86], [-9.05, 0.21, 36.02], [-2.32, 6.4, 36.02], [-0.64, 5.16, 33.18], [-0.64, 1.45, 33.18], [-8.96, 0.2, 30.29], [-2.27, 6.49, 30.35], [-0.87, 5.1, 27.49], [-0.86, 1.82, 26.16], [-0.64, 5.16, 44.55], [-4.0, 3.92, 44.53], [-2.31, 2.69, 41.72], [-2.32, 6.4, 41.74], [-4.01, 0.21, 38.86], [-4.01, 3.92, 38.86], [-2.32, 2.69, 36.02], [-5.69, 1.45, 36.02], [-4.01, 0.21, 33.18], [-4.01, 3.92, 33.18], [-2.37, 2.64, 30.44], [-5.73, 1.44, 30.43], [-4.06, 0.14, 27.49], [-4.01, 3.58, 27.74], [-4.0, 0.21, 44.55], [-7.37, 6.39, 44.53], [-5.68, 5.17, 41.72], [-5.69, 1.45, 41.74], [-7.37, 2.69, 38.86], [-7.37, 6.4, 38.86], [-5.69, 5.16, 36.02], [-9.05, 3.92, 36.02], [-7.37, 2.69, 33.18], [-7.37, 6.4, 33.18], [-5.66, 5.18, 30.31], [-9.1, 3.88, 30.27], [-7.35, 3.02, 27.41], [-7.25, 6.69, 27.45]], "largest_force_eV_per_A": 0.029}, "notes_on_the_results": {"warnings": ["MgTiO₃'s bare levels, and so the dipole, are those of its partly filled plane, and may be far from a real surface's. So may the line-up, where the crystals hardly bond.", "The joined cell has rearranged, moving an atom of Cl in CsCl by 1.4 Å, and another search could end elsewhere."]}, "run_times": ["structure search with the learned potential PET-MAD and D3 (182 atoms): 413 s on 16 vCPUs (AMD EPYC).", "r²SCAN+rVV10 potentials and edges of a bulk crystal in our DFT code, 2 runs (2 to 10 atoms): 5 s each on 16 vCPUs (AMD EPYC).", "HSE06 band edges of a bulk crystal in our DFT code, 2 runs (2 to 10 atoms): 5 to 7 s each on 16 vCPUs (AMD EPYC).", "r²SCAN+rVV10 relaxation of a slab in our DFT code, 3 runs (42 to 182 atoms): 33 to 255 s each on 16 vCPUs (Intel Xeon).", "r²SCAN+rVV10 single point of a slab in our DFT code, 3 runs (42 to 182 atoms): 29 to 340 s each on 16 vCPUs (Intel Xeon)."]}